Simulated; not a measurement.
{"formula": "LaYZr2O7", "space_group": "Imma", "property": "phonon spectrum", "method": {"name": "harmonic phonons by finite displacements in r²SCAN", "program": "Our DFT code for the forces and phonopy 4.13 for the interpolation, with our own scripts for the force constants and sums", "known_error": "In our tests of r²SCAN, 11 of 136 crystals with a measured structure had an imaginary mode, and in 7 crystals whose lowest mode was at 20i to 73i cm⁻¹, VASP's lay within 9 cm⁻¹ of it."}, "notes": ["The force constants are from frozen waves at 5 distinct wavevectors, on a superlattice that is at least 15 Å across.", "The LO–TO splitting is from Born charges and ε∞ found by perturbation theory in our DFT code with r²SCAN.", "The zone's boundary is listed only where a wave doubles the cell.", "The dispersion's lines are in the reciprocal axes of the conventional cell, and run from Γ up to the wave that doubles the primitive cell. A point with * is interpolated, which is least sure for the lowest branches, and can make a real mode imaginary. At ζ = 0 the longitudinal modes have their shift for that direction.", "A negative frequency is an imaginary one.", "Wavevectors q are in the reciprocal axes of the conventional cell.", "The remaining notes are on the crystal's structure and ground state.", "The gap in r²SCAN is typically 20 to 30% too narrow, by our tests."], "caution": "Some of these results are doubtful; see the notes after them.", "values": {"has_imaginary_modes": true, "most_imaginary_frequency_cm-1": -72, "most_imaginary_at": "Γ", "highest_frequency_cm-1": 773, "optical_frequencies_at_gamma_cm-1": [-72, -52, -41, -12, 94, 97, 97, 101, 111, 120, 126, 131, 139, 141, 151, 159, 169, 184, 194, 200, 204, 212, 232, 237, 245, 258, 280, 287, 294, 299, 300, 305, 309, 317, 320, 323, 328, 334, 364, 372, 374, 382, 387, 390, 394, 394, 406, 491, 499, 506, 508, 509, 515, 525, 564, 565, 565, 570, 571, 581, 755, 757, 763], "frequencies_at_zone_boundary_cm-1": {"q = (0, 0, 1)": [-68, 29, 54, 65, 68, 89, 94, 95, 109, 124, 136, 138, 150, 152, 152, 152, 152, 159, 166, 169, 183, 195, 198, 207, 238, 245, 248, 253, 257, 262, 270, 275, 276, 302, 320, 325, 325, 337, 339, 340, 344, 345, 364, 366, 383, 389, 391, 400, 400, 420, 460, 467, 504, 523, 538, 548, 559, 571, 577, 581, 585, 587, 714, 716, 762, 770], "q = (0, 1/2, 1/2)": [-67, 35, 53, 79, 80, 81, 90, 96, 103, 116, 120, 122, 126, 131, 138, 152, 155, 162, 169, 180, 186, 195, 197, 207, 207, 228, 254, 259, 265, 277, 291, 292, 295, 299, 303, 304, 322, 334, 335, 341, 349, 362, 366, 377, 383, 384, 393, 398, 400, 425, 465, 467, 513, 518, 530, 542, 564, 568, 575, 578, 581, 583, 675, 759, 760, 760], "q = (1/2, 0, 1/2)": [-47, -3, 25, 55, 77, 81, 93, 96, 111, 114, 124, 130, 131, 136, 137, 148, 170, 175, 175, 178, 184, 199, 203, 204, 224, 228, 238, 253, 257, 261, 273, 274, 286, 300, 305, 316, 323, 335, 340, 346, 351, 363, 365, 372, 381, 388, 391, 399, 409, 419, 467, 470, 516, 518, 528, 551, 565, 571, 575, 578, 581, 581, 671, 757, 757, 765], "q = (1/2, 1/2, 0)": [-28, -28, 47, 47, 71, 71, 97, 97, 124, 124, 132, 132, 136, 136, 148, 148, 165, 165, 175, 175, 186, 186, 210, 210, 241, 241, 247, 247, 253, 253, 282, 282, 291, 291, 321, 321, 326, 326, 338, 338, 348, 348, 366, 366, 385, 385, 398, 398, 409, 409, 462, 462, 513, 513, 543, 543, 568, 568, 580, 580, 583, 583, 719, 719, 764, 764]}, "dispersion_cm-1": {"(ζ, 0, 0)": {"ζ = 0": [-59, -52, -41, -12, 0, 0, 0, 95, 97, 97, 101, 111, 120, 126, 131, 140, 141, 159, 160, 184, 185, 194, 200, 204, 232, 237, 238, 245, 258, 280, 287, 294, 299, 300, 305, 309, 317, 320, 323, 328, 364, 372, 374, 382, 385, 390, 394, 394, 406, 466, 491, 506, 508, 509, 515, 525, 564, 565, 565, 570, 571, 581, 677, 755, 757, 763], "ζ = 1/2*": [-31, -13, 23, 54, 76, 77, 91, 106, 106, 109, 124, 137, 138, 138, 142, 149, 158, 159, 160, 168, 192, 193, 208, 217, 227, 231, 247, 248, 260, 264, 272, 273, 285, 294, 304, 321, 327, 332, 332, 345, 358, 362, 368, 373, 377, 380, 390, 394, 409, 418, 475, 475, 514, 515, 534, 546, 561, 575, 576, 578, 580, 581, 681, 742, 765, 765], "ζ = 1": [-68, 29, 54, 65, 68, 89, 94, 95, 109, 124, 136, 138, 150, 152, 152, 152, 152, 159, 166, 169, 183, 195, 198, 207, 238, 245, 248, 253, 257, 262, 270, 275, 276, 302, 320, 325, 325, 337, 339, 340, 344, 345, 364, 366, 383, 389, 391, 400, 400, 420, 460, 467, 504, 523, 538, 548, 559, 571, 577, 581, 585, 587, 714, 716, 762, 770]}, "(0, ζ, 0)": {"ζ = 0": [-72, -52, -41, 0, 0, 0, 55, 94, 97, 101, 101, 111, 126, 128, 139, 140, 141, 151, 159, 169, 194, 200, 204, 212, 231, 232, 237, 245, 258, 280, 287, 294, 299, 300, 305, 309, 320, 323, 328, 334, 361, 364, 374, 382, 387, 390, 394, 394, 406, 473, 491, 499, 506, 508, 515, 525, 564, 565, 565, 570, 571, 580, 676, 755, 757, 763], "ζ = 1/2*": [-67, 47, 55, 58, 66, 78, 95, 98, 99, 111, 112, 120, 128, 134, 145, 149, 158, 161, 174, 175, 177, 195, 198, 219, 224, 236, 242, 250, 265, 280, 282, 289, 294, 300, 307, 321, 321, 328, 332, 339, 347, 361, 367, 373, 384, 385, 387, 398, 410, 420, 467, 469, 508, 527, 528, 536, 562, 571, 575, 579, 583, 583, 685, 745, 758, 769], "ζ = 1": [-68, 29, 54, 65, 68, 89, 94, 95, 109, 124, 136, 138, 150, 152, 152, 152, 152, 159, 166, 169, 183, 195, 198, 207, 238, 245, 248, 253, 257, 262, 270, 275, 276, 302, 320, 325, 325, 337, 339, 340, 344, 345, 364, 366, 383, 389, 391, 400, 400, 420, 460, 467, 504, 523, 538, 548, 559, 571, 577, 581, 585, 587, 714, 716, 762, 770]}, "(0, 0, ζ)": {"ζ = 0": [-72, -52, -12, 0, 0, 0, 57, 94, 97, 97, 101, 114, 120, 126, 131, 139, 141, 151, 162, 169, 184, 200, 204, 212, 232, 237, 239, 245, 259, 280, 287, 294, 299, 301, 305, 309, 317, 320, 323, 334, 361, 370, 372, 382, 387, 390, 394, 394, 405, 475, 491, 499, 508, 509, 515, 525, 564, 565, 565, 570, 571, 581, 674, 755, 757, 763], "ζ = 1/2*": [-65, -28, 36, 59, 64, 86, 92, 93, 98, 105, 119, 122, 137, 138, 139, 146, 146, 158, 159, 165, 176, 194, 195, 212, 236, 243, 243, 247, 255, 277, 281, 288, 293, 300, 314, 318, 321, 321, 327, 330, 357, 367, 370, 378, 382, 384, 391, 394, 400, 439, 482, 482, 510, 525, 525, 532, 561, 570, 571, 576, 578, 584, 682, 747, 760, 767], "ζ = 1": [-68, 29, 54, 65, 68, 89, 94, 95, 109, 124, 136, 138, 150, 152, 152, 152, 152, 159, 166, 169, 183, 195, 198, 207, 238, 245, 248, 253, 257, 262, 270, 275, 276, 302, 320, 325, 325, 337, 339, 340, 344, 345, 364, 366, 383, 389, 391, 400, 400, 420, 460, 467, 504, 523, 538, 548, 559, 571, 577, 581, 585, 587, 714, 716, 762, 770]}}, "density_of_states": {"bin_width_cm-1": 40, "percent_of_modes": [2, 4, 8, 10, 8, 6, 8, 7, 8, 10, 3, 3, 3, 4, 9, 0, 0, 1, 2, 2], "percent_imaginary": 2.0}, "mean_frequency_cm-1": null, "zero_point_energy_meV_per_atom": null, "vibrational_entropy_J_per_K_mol_atoms": null, "isochoric_heat_capacity_J_per_K_mol_atoms": null}, "structure": {"cell": {"a": 7.535, "b": 7.528, "c": 10.673}, "sites": [["La", "4a", 0, 0, 0], ["Y", "4c", 0.25, 0.25, 0.25], ["Zr", "4b", 0, 0, 0.5], ["Zr", "4d", 0.25, 0.25, 0.75], ["O", "4e", 0, 0.25, 0.1372], ["O", "4e", 0, 0.25, 0.4155], ["O", "4e", 0, 0.25, 0.8347], ["O", "16j", 0.2088, 0.037, 0.627]], "relaxed_in": "r²SCAN", "starting_structure": "a guess, made by putting other elements into another crystal's structure, and relaxing or resizing it with learned potentials"}, "ground_state": {"method": "r²SCAN", "program": "our DFT code", "energy_above_hull_meV_per_atom": 32, "magnetic_order": "none"}, "notes_on_the_results": {"notes": ["There are imaginary modes at 5 of the 5 wavevectors that were calculated. The lowest calculated mode is 72i cm⁻¹ at Γ. It has 86% of its kinetic energy on Y. Y moves furthest. So the crystal would distort at 0 K, unless zero-point motion prevents it. Heat can make such a structure stable, which harmonic phonons can't show.", "The optical frequencies at Γ are without the shift of the longitudinal modes, which takes none above the highest.", "The sums over the modes don't count as values, since they need every mode to be real. With every imaginary mode, which is 2.0% of all, taken as a real one of the same size, the sums over the zone give a mean frequency of 316 cm⁻¹, a zero-point energy of 58.8 meV per atom, and at 298 K an entropy of 23.0 and a heat capacity of 20.0 J/(K·mol of atoms). The lowest gap in the spectrum runs from 551 to 559 cm⁻¹."]}, "run_times": {"this_property": ["Our DFT code, r²SCAN single point (22 atoms, 4×4×4 k-mesh): 21 s on 4 vCPUs (AMD EPYC).", "Our DFT code, r²SCAN single point, 93 runs: from 11 s (22 atoms, 4×4×4 k-mesh) to 36 s (44 atoms, 32 k-points) on 16 vCPUs (AMD EPYC), summing to 33 min.", "Our DFT code, r²SCAN DFPT permittivity and Born charges with their ground state (22 atoms, 3×3×3 k-mesh, further k-points of its own for the field's response): 18 s on 16 vCPUs (AMD EPYC).", "phonopy, phonon spectrum and thermal properties from given force constants (22 atoms): 11 s on 4 vCPUs (AMD EPYC).", "phonopy, phonon density of states from given force constants (22 atoms): 6 s on 4 vCPUs (AMD EPYC).", "phonopy, phonon dispersion from given force constants (22 atoms): 2 s on 4 vCPUs (AMD EPYC).", "Together these used 9.0 vCPU-hours."]}}